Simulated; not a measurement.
{"formula": "TiP2S8", "space_group": "P-4n2", "property": "lattice thermal conductivity", "of": {"temperature_K": 300}, "method": {"name": "the phonons' Boltzmann equation with three-phonon, four-phonon and isotope scattering, and wave-like tunnelling between branches, on forces from r²SCAN+rVV10", "program": "The DFT code, phono3py 4.13 and FourPhonon 1.3, with our own scripts for the force constants", "known_error": "In our test of r²SCAN near 300 K on 44 crystals that are bonded in three dimensions, it lay typically 13% above single crystals' measured values and 50% above polycrystals', and one in ten was off by a factor of 2."}, "notes": ["The crystal is taken as perfectly ordered, and any mixing of its elements on one kind of site, as in a solid solution, would usually lower the conductivity, and greatly if their masses differ widely.", "The conductivity is a mean over directions, for the perfect lattice as it is at 0 K, whether or not that survives to this temperature.", "The force constants were fitted to the forces in 36 randomly displaced supercells, with Born charges found by perturbation theory with r²SCAN.", "The strongest bonds set the cubic forces' share, which says little of a loosely held atom.", "The carriers' medians are weighted by the heat that each mode carries, and that of the free path needn't be the product of the other two. These medians follow whichever modes still carry the heat, so more scattering can raise them.", "Branches are counted from the lowest at each wavevector.", "The phonons' mesh has 63 wavevectors, and a listed mode's share of the heat is that of all its equivalent wavevectors together. The modes nearest Γ also stand for the longer waves that the mesh misses, so their shares, and those of the lowest frequencies, depend on the mesh.", "Tunnelling between branches is in the conductivity, and is left out of the shares of the heat and of the medians.", "An element's sites are numbered in the order in which the structure lists them.", "Wavevectors q are in the reciprocal axes of the conventional cell.", "The remaining notes are on the crystal's structure and ground state.", "The gap in r²SCAN+rVV10 is typically 20 to 30% too narrow, by our tests."], "caution": "Some of these results are doubtful; see the notes after them.", "values": {"conductivity_W_per_m_K": 1.4, "conductivity_by_axis_W_per_m_K": null, "isotopically_pure_conductivity_W_per_m_K": 1.5, "conductivity_in_100_nm_grains_W_per_m_K": 1.1, "frequency_below_which_heat_is_carried_in_100_nm_grains_cm-1": {"50%": 40, "90%": 96}, "percent_of_heat_by_the_lowest_three_branches_in_100_nm_grains": 37, "lattice_thermal_diffusivity_mm2_per_s": 0.99, "isochoric_heat_capacity_MJ_per_m3_K": 1.45, "heat_carriers": {"median_free_path_nm": 31, "median_speed_km_per_s": 1.8, "median_lifetime_ps": 14, "percent_of_heat_capacity_that_carries_half_the_heat": 0.77}, "frequency_below_which_heat_is_carried_cm-1": {"50%": 39, "90%": 80}, "percent_of_heat_by_frequency_cm-1": {"0 to 20": 24, "20 to 40": 28, "40 to 60": 31, "60 to 80": 6, "80 to 100": 3, "100 to 120": 3, "over 120": 4}, "percent_of_heat_by_branch": {"1": 22, "2": 11, "3": 8, "4": 4, "5": 33, "6": 4, "7 to 132": 19}, "modes_that_carry_the_most_heat": [{"branch": 5, "at": "q = (1/3, 0, 1/7)", "equivalent_wavevectors": 8, "frequency_cm-1": 42, "speed_km_per_s": 3.5, "lifetime_ps": 14, "percent_of_heat": 12.3}, {"branch": 5, "at": "q = (1/3, 0, 0)", "equivalent_wavevectors": 4, "frequency_cm-1": 40, "speed_km_per_s": 3.7, "lifetime_ps": 18, "percent_of_heat": 11.2}, {"branch": 1, "at": "q = (1/3, 0, 0)", "equivalent_wavevectors": 4, "frequency_cm-1": 10, "speed_km_per_s": 2.0, "lifetime_ps": 48, "percent_of_heat": 9.0}, {"branch": 5, "at": "q = (1/3, 1/3, 1/7)", "equivalent_wavevectors": 8, "frequency_cm-1": 40, "speed_km_per_s": 2.5, "lifetime_ps": 11, "percent_of_heat": 4.6}, {"branch": 1, "at": "q = (1/3, 0, 1/7)", "equivalent_wavevectors": 8, "frequency_cm-1": 18, "speed_km_per_s": 1.8, "lifetime_ps": 19, "percent_of_heat": 4.3}, {"branch": 5, "at": "q = (1/3, 1/3, 0)", "equivalent_wavevectors": 4, "frequency_cm-1": 38, "speed_km_per_s": 3.1, "lifetime_ps": 10, "percent_of_heat": 3.6}, {"branch": 1, "at": "q = (1/3, 1/3, 1/7)", "equivalent_wavevectors": 8, "frequency_cm-1": 23, "speed_km_per_s": 1.9, "lifetime_ps": 14, "percent_of_heat": 3.3}, {"branch": 6, "at": "q = (1/3, 0, 2/7)", "equivalent_wavevectors": 8, "frequency_cm-1": 46, "speed_km_per_s": 2.4, "lifetime_ps": 10, "percent_of_heat": 3.1}], "heat_capacity_weighted_anharmonic_linewidth_percent_of_frequency": 2.3, "cubic_forces_at_classical_thermal_displacements_percent_of_harmonic": 17, "four_phonon_percent_of_heat_carrying_phonons_scattering": 10, "tunnelling_percent_of_conductivity": 19}, "structure": {"cell": {"a": 12.166, "c": 7.138}, "sites": [["Ti", "4f", 0.0921, 0.4079, 0.25], ["P", "8i", 0.0735, 0.1726, 0.0767], ["S", "8i", 0.0089, 0.7779, 0.3008], ["S", "8i", 0.0217, 0.8548, 0.834], ["S", "8i", 0.0578, 0.5599, 0.4803], ["S", "8i", 0.1835, 0.2861, 0.003]], "relaxed_in": "r²SCAN+rVV10", "starting_structure": "a guess, made by putting other elements into another crystal's structure, and relaxing or resizing it with learned potentials"}, "ground_state": {"method": "r²SCAN+rVV10", "program": "dft", "energy_above_hull_meV_per_atom": 0, "magnetic_order": "none"}, "notes_on_the_results": {"notes": ["The values by direction aren't settled, since the mesh of phonons is too coarse for them.", "The conductivity would be 10% higher without four-phonon scattering, and unchanged in the relaxation-time approximation.", "Our own correction for the longest sound waves, which phono3py's mesh samples poorly, gives 19% of the conductivity.", "The grains' walls are taken to scatter every phonon. The conductivity in grains includes 0.27 W/(m K) of tunnelling, which was calculated again with the walls' scattering added to the modes' widths.", "Tunnelling isn't calculated again for the mean values without four-phonon scattering and with one isotope of each element, but is held at 0.27 W/(m K).", "By the fitted force constants, the lowest optical mode at Γ is 20 cm⁻¹, with 78% of its kinetic energy on S (24% on S4 and 19% on S1) and 13% on P; and the lowest mode of the waves that double the cell, at X, is 19 cm⁻¹, with 74% of its kinetic energy on S (20% on S3 and 20% on S1), 15% on P and 11% on Ti. Under 40 cm⁻¹ the fit can be off by tens of cm⁻¹, and can hide a weak instability. A mode can be low because its atoms are heavy, so these shares needn't show which atom is held most loosely.", "In its harmonic spectrum, by frozen waves, a mode at Γ or on the zone's boundary is too soft, beside the calculation's noise, to be sure of its frequency or that it's real."]}, "run_times": {"this_property": ["Drawing of randomly displaced supercells: 4 s on 4 vCPUs (AMD EPYC).", "r²SCAN+rVV10 single point, 40 runs: from 21 s (220 atoms, 1 k-point) to 5.0 min (220 atoms, 2×2×2 k-mesh) on 16 vCPUs (Intel Xeon), summing to 41 min.", "r²SCAN DFPT permittivity and Born charges with their ground state (44 atoms, 24 k-points, further k-points of its own for the field's response): 2.3 min on 16 vCPUs (Intel Xeon).", "phono3py and FourPhonon, phonon Boltzmann transport with three-phonon scattering and randomly sampled four-phonon processes, after a fit of force constants to given forces (44 atoms, 63 three-phonon q-points): 4.9 min on 16 vCPUs (AMD EPYC).", "Together these used 13 vCPU-hours."]}}